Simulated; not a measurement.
{"series": "The 180° wall on (10-10), the zigzag inversion boundary IDB*, in bulk AgI that is strained across its polar axis", "what_changes": "the biaxial strain", "about": "These values are gathered from the members' own records, and the series may have further members that aren't given here. A pair of members is compared in the methods that have both. The methods disagree on it if two put it in opposite orders, each by more than any stated margin, and it's otherwise too close to tell if one is within that margin. Signs are counted likewise. A percentage is null where the mean size is within the margin. Agreement between methods doesn't show that they're right.", "quantities": [{"quantity": "the wall's energy, in mJ/m²", "methods_and_checks": ["Plane-wave PAW DFT at 0 K in the DFT code. r²SCAN+rVV10, r²SCAN and PBEsol each have their own structures, and the LDA and HSE06 are single points on the first's, scaled to their own lattices. No directly measured wall energy was found to check these against."], "members": [{"member": "−3%", "note": "In r²SCAN+rVV10: Even in the middles of the domains, atoms lie up to 0.10 Å from the perfect crystal's places, so the two walls may feel each other. The values are those of the plain join, though the search found a lower structure in at least one functional.", "r²SCAN+rVV10": -3.7, "r²SCAN": 14.7, "PBEsol": 10.6, "LDA": 3.2, "HSE06": 56.2}, {"member": "0%", "note": "The values are those of the plain join, though the search found a lower structure in at least one functional.", "r²SCAN+rVV10": 11.5, "r²SCAN": 24.1, "PBEsol": 25.2, "LDA": 19.9, "HSE06": 57.0}, {"member": "+3%", "note": "The functionals' separate relaxations may have ended in unlike forms of the wall, so part of their spread may come from the search. The values are those of the plain join, though the search found a lower structure in at least one functional.", "r²SCAN+rVV10": 18.7, "r²SCAN": 25.8, "PBEsol": 33.2, "LDA": 29.6, "HSE06": 56.7}], "agreement": {"margin": 2.0, "all methods": {"on_each_member's_sign": {"agree": 2, "disagree": 1}, "on_each_pair's_order": {"agree": 0, "disagree": 0, "too_close_to_tell": 3}}, "r²SCAN against r²SCAN+rVV10": {"on_each_member's_sign": {"agree": 2, "disagree": 1}, "on_each_pair's_order": {"agree": 2, "disagree": 0, "too_close_to_tell": 1}, "mean_difference": 12.7, "mean_absolute_difference_as_percent_of_the_mean_size": 112.4, "mean_absolute_difference_in_changes_between_members_as_percent_of_their_mean_size": 50.4}, "PBEsol against r²SCAN+rVV10": {"on_each_member's_sign": {"agree": 2, "disagree": 1}, "on_each_pair's_order": {"agree": 3, "disagree": 0}, "mean_difference": 14.2, "mean_absolute_difference_as_percent_of_the_mean_size": 125.4, "mean_absolute_difference_in_changes_between_members_as_percent_of_their_mean_size": 3.6}, "LDA against r²SCAN+rVV10": {"on_each_member's_sign": {"agree": 2, "disagree": 1}, "on_each_pair's_order": {"agree": 3, "disagree": 0}, "mean_difference": 8.73, "mean_absolute_difference_as_percent_of_the_mean_size": 77.3, "mean_absolute_difference_in_changes_between_members_as_percent_of_their_mean_size": 17.9}, "HSE06 against r²SCAN+rVV10": {"on_each_member's_sign": {"agree": 2, "disagree": 1}, "on_each_pair's_order": {"agree": 0, "disagree": 0, "too_close_to_tell": 3}, "mean_difference": 47.8, "mean_absolute_difference_as_percent_of_the_mean_size": 423.0, "mean_absolute_difference_in_changes_between_members_as_percent_of_their_mean_size": 97.8}}}, {"quantity": "the barrier to one step of the whole wall, in mJ/m²", "methods_and_checks": ["Plane-wave PAW DFT at 0 K in the DFT code. r²SCAN+rVV10, r²SCAN and PBEsol each have their own structures, and the LDA and HSE06 are single points on the first's, scaled to their own lattices. These barriers are for a periodic cell, and none has been checked against a measurement. In AlN eight defects' effects on one changed by 100% of their mean size, on average, in a cell of twice the area."], "members": [{"member": "−3%", "note": "In r²SCAN+rVV10: Even in the middles of the domains, atoms lie up to 0.10 Å from the perfect crystal's places, so the two walls may feel each other. The values are those of the plain join, though the search found a lower structure in at least one functional. In r²SCAN+rVV10: The band passes a form that lies at least 85 meV below both its ends (45% of its height), which the values leave out. With so deep a dip, the band is given no barrier. In PBEsol: The band passes a form that lies at least 68 meV below both its ends (29% of its height), which the values leave out. A barrier is its band's top over that join, and the images can step over a well. ", "r²SCAN": 63.3, "PBEsol": 77.5}, {"member": "0%", "note": "The values are those of the plain join, though the search found a lower structure in at least one functional. In PBEsol: The band passes a form that lies at least 23 meV below both its ends (13% of its height), which the values leave out. A barrier is its band's top over that join, and the images can step over a well. ", "r²SCAN+rVV10": 50.4, "r²SCAN": 55.2, "PBEsol": 71.0, "LDA": 86.2, "HSE06": 71.1}, {"member": "+3%", "note": "The functionals' separate relaxations may have ended in unlike forms of the wall, so part of their spread may come from the search. The values are those of the plain join, though the search found a lower structure in at least one functional. A barrier is its band's top over that join, and the images can step over a well. ", "r²SCAN+rVV10": 41.8, "r²SCAN": 37.2, "PBEsol": 49.8, "LDA": 73.8, "HSE06": 55.0}], "agreement": {"margin": 2.0, "all methods": {"on_each_member's_sign": {"agree": 3, "disagree": 0}, "on_each_pair's_order": {"agree": 3, "disagree": 0}}, "PBEsol against r²SCAN": {"on_each_member's_sign": {"agree": 3, "disagree": 0}, "on_each_pair's_order": {"agree": 3, "disagree": 0}, "mean_difference": 14.2, "mean_absolute_difference_as_percent_of_the_mean_size": 27.4, "mean_absolute_difference_in_changes_between_members_as_percent_of_their_mean_size": 12.3}, "r²SCAN+rVV10 against r²SCAN": {"on_each_member's_sign": {"agree": 2, "disagree": 0}, "on_each_pair's_order": {"agree": 1, "disagree": 0}, "mean_difference": -0.1, "mean_absolute_difference_as_percent_of_the_mean_size": 10.2, "mean_absolute_difference_in_changes_between_members_as_percent_of_their_mean_size": 52.2}, "LDA against r²SCAN": {"on_each_member's_sign": {"agree": 2, "disagree": 0}, "on_each_pair's_order": {"agree": 1, "disagree": 0}, "mean_difference": 33.8, "mean_absolute_difference_as_percent_of_the_mean_size": 73.2, "mean_absolute_difference_in_changes_between_members_as_percent_of_their_mean_size": 31.1}, "HSE06 against r²SCAN": {"on_each_member's_sign": {"agree": 2, "disagree": 0}, "on_each_pair's_order": {"agree": 1, "disagree": 0}, "mean_difference": 16.8, "mean_absolute_difference_as_percent_of_the_mean_size": 36.5, "mean_absolute_difference_in_changes_between_members_as_percent_of_their_mean_size": 10.6}}}]}